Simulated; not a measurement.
{"series": "Thermal ALD from Co(acac)3 and SiH4 and then H2", "what_changes": "the film or its face", "about": "These values are gathered from the members' own records, and the series may have further members that aren't given here. A pair of members is compared in the methods that have both. The methods disagree on it if two put it in opposite orders, each by more than any stated margin, and it's otherwise too close to tell if one is within that margin. Signs are counted likewise. A percentage is null where the mean size is within the margin. Agreement between methods doesn't show that they're right.", "quantities": [{"quantity": "the lowest temperature at which the film grows, limited or not, in K", "methods_and_checks": ["Our own mean-field simulations of thermal ALD on one face of the film, every 25 °C from 50 to 650 °C, with rate constants from plane-wave DFT: rev-vdW-DF2's structures and vibrations, and each functional's single points. Doses are 10 Pa of the precursor for 2 s and 100 Pa of each co-reactant for 10 s. optB88-vdW is close kin to rev-vdW-DF2, and RPBE has no dispersion, which can give a molecule a false barrier to landing. The model has only the film's own surface and buries free carbon only where a quantity says so, so it can miss the decomposition that ends a real window. It assumes that by-products never return, so that an uphill cycle can run, that a dose of Si or B limits itself, and that just one layer of a compound film can react in a cycle, and mixes freely. It also assumes that H and a co-reactant's own species don't crowd the precursor's, though in DFT's layers they do. Many windows rest on that, so a note gives rev-vdW-DF2's value with shared crowding where it differs. Each cycle has its own list of steps, whose choice can change a carbon-bearing precursor's growth hundreds of times, and decide whether there is any. A full layer can jam, since a step's products need their whole size in it, which can give a false lack of growth. Growth can be very sensitive to those sizes: making one residue 7% smaller cut one cycle's a hundredfold, and giving fragments that differ only in H their own sizes, in place of one, moved some onsets by over 200 K, in several functionals alike. Growth counts as the film's where it's near its composition, the precursor doesn't go on depositing with its residues, and no one foreign solid stays favoured, with over one atom a nm² of its foreign elements on the face, through all the doses (in unlimited growth, the precursor's) of the last cycle, or of most of the last ones where they swing. One usually is after some dose, so a real film may be impure. Growth doesn't count as self-limited where a longer dose of the precursor, or of a co-reactant with Al or Zn, was found to raise the deposit steeply, to several layers. All four functionals put every checked deposition from a halide, a carbonyl or RuO4 too far uphill, by about half of its enthalpy's mean size, so a lack of growth, or etching, may be false even where they agree. This model missed our pass mark against published processes (70% of each outcome right, and temperatures within 50 K, better than guessing their median and 75% in order). So did an earlier version, whose cases guided its changes. It ran at its own doses, on flat faces, and is fitted to no case, but wasn't built blind to any. Growth counted, self-limited or not, at any temperature that the paper tried, unless one foreign solid stayed favoured. The figures are rev-vdW-DF2's. Its new cases are too few for a pass. Of 6 processes that grew the metal, it grew it in 3, but all of those are just old cases with one more dose. In 6 that grew an oxide or a nitride, it grew no metal, but nothing else either. For 7 precursors, its temperatures of decomposition were a mean 219 K from the published ones (42% of the absolute temperature; +162 K with its sign), or 120 K (23%; +40 K) if their carbon can become graphite, against 85 K for guessing their median. Many of the published ones are only upper bounds, and one is disputed. On the old cases, which are no test of the changes, it grew the metal in 19 of the 24 that did (RPBE in 4, and rev-vdW-DF2 in 2 if every adsorbate crowds every other), and wrongly in 3 of the 11 that didn't. It was off by 78 K (16%; +58 K) in 18 lowest reported temperatures of growth, against 47 K for guessing, and by 267 K (50%; +255 K) in 8 of decomposition, or 126 K (24%; +37 K) with graphite, against 86 K. Temperatures outside 50 to 650 °C count as those ends, and without graphite 9 of the 15 precursors didn't decompose below 650 °C. Most of the processes that grew the metal burn the ligands of Ru, Rh or Ir, and none confirms the model's growth from a chloride, or of a silicide or an aluminide. The model also missed our pass mark on published processes for Co, Cu, Ni, Pt, W and four nitrides, with no silicide or aluminide among them. They were listed beforehand, but the model was then changed after runs on closely related cycles, and a few weren't calculated. In rev-vdW-DF2 it grew the metal in 13 of 15 that did (7 if every adsorbate crowds every other, and 4 in RPBE), though two of those were only a Cu precursor's own decomposition. The count stayed at 13 until more of nitrogen's steps were added, which made it 14, but that came after these results had been seen, so the gain is no test. It grew the metal in just 2 of 12 more that had been set aside as poorer tests. It grew a conducting nitride in 2 of 10 that did, and only from 450 °C. Of 28 that gave an oxide, another nitride or nothing, it wrongly grew the conductor in 11 (4 with that crowding), and nothing in 14. With O₂ or O₃ as the only co-reactant, all 12 processes of Co, Cu, Ni and W really gave oxides, but it gave the metal in 7. It was off by a mean 122 K (23% of the absolute temperature; +89 K with its sign) in 11 lowest reported temperatures of growth, most of all on the nitrides, against 79 K for guessing their median. In 11 temperatures of decomposition, many only bounds and none on Cu or Ni, it was off by 264 K (51%; +264 K), or 135 K (26%; +84 K) with graphite, against 66 K. Those figures count as 650 °C the 2 that didn't grow below that, and the 7 that didn't decompose (1 with graphite)."], "members": [{"member": "CoSi(100)", "note": "None up to 923 K in rev-vdW-DF2, r²SCAN+rVV10, optB88-vdW and RPBE. The precursor's carbon has no sink in the model's main runs, so any that stays shuts the face, and limits the growth by assumption. A lack of deposition by the precursor alone, or a window's upper end, is therefore no sign that it's stable. In the other limit, if its carbon can also become graphite with no barrier, which may be too easy, the precursor alone first goes on depositing at 325 °C in rev-vdW-DF2. Only bare C atoms and chains become graphite, so any other fragments can jam the face, and delay that by over 100 K."}, {"member": "CoSi₂(110)", "note": "None up to 923 K in r²SCAN+rVV10 and RPBE. With shared crowding, none. The cycles already deposit from 873 K in rev-vdW-DF2 (solid SiO2) and 873 K in optB88-vdW (solid SiO2), and only the favouring of that solid keeps this from counting. How much of it would form wasn't calculated. The precursor's carbon has no sink in the model's main runs, so any that stays shuts the face, and limits the growth by assumption. A lack of deposition by the precursor alone, or a window's upper end, is therefore no sign that it's stable. In the other limit, if its carbon can also become graphite with no barrier, which may be too easy, the precursor alone still stops up to 650 °C in rev-vdW-DF2. Other residues, or fragments that don't reach bare C, can still shut the face, so that is no sign of stability either. Near or below the simulated amounts of O*, DFT's layers rebuild the face or react, so their saturation is unsure, and a real face may go on reacting.", "rev-vdW-DF2": 898.0, "optB88-vdW": 923.0}, {"member": "CoSi₂(111)", "note": "None up to 923 K in rev-vdW-DF2 and RPBE. The cycles already deposit from 598 K in r²SCAN+rVV10 (solid SiO2) and 748 K in optB88-vdW (solid SiO2), and only the favouring of that solid keeps this from counting. How much of it would form wasn't calculated. Any metal from the precursor by itself grows at this compound face's rates, though it would soon cover the face, so such growth may be false. The precursor's carbon has no sink in the model's main runs, so any that stays shuts the face, and limits the growth by assumption. A lack of deposition by the precursor alone, or a window's upper end, is therefore no sign that it's stable. In the other limit, if its carbon can also become graphite with no barrier, which may be too easy, the precursor alone still stops up to 650 °C in rev-vdW-DF2. Other residues, or fragments that don't reach bare C, can still shut the face, so that is no sign of stability either.", "r²SCAN+rVV10": 698.0, "optB88-vdW": 923.0}]}, {"quantity": "the lowest temperature at which one dose of the precursor by itself leaves a C atom a nm² in broken ligands, in K", "methods_and_checks": ["Our own mean-field simulations of thermal ALD on one face of the film, every 25 °C from 50 to 650 °C, with rate constants from plane-wave DFT: rev-vdW-DF2's structures and vibrations, and each functional's single points. Doses are 10 Pa of the precursor for 2 s and 100 Pa of each co-reactant for 10 s. optB88-vdW is close kin to rev-vdW-DF2, and RPBE has no dispersion, which can give a molecule a false barrier to landing. The model has only the film's own surface and buries free carbon only where a quantity says so, so it can miss the decomposition that ends a real window. It assumes that by-products never return, so that an uphill cycle can run, that a dose of Si or B limits itself, and that just one layer of a compound film can react in a cycle, and mixes freely. It also assumes that H and a co-reactant's own species don't crowd the precursor's, though in DFT's layers they do. Many windows rest on that, so a note gives rev-vdW-DF2's value with shared crowding where it differs. Each cycle has its own list of steps, whose choice can change a carbon-bearing precursor's growth hundreds of times, and decide whether there is any. A full layer can jam, since a step's products need their whole size in it, which can give a false lack of growth. Growth can be very sensitive to those sizes: making one residue 7% smaller cut one cycle's a hundredfold, and giving fragments that differ only in H their own sizes, in place of one, moved some onsets by over 200 K, in several functionals alike. Growth counts as the film's where it's near its composition, the precursor doesn't go on depositing with its residues, and no one foreign solid stays favoured, with over one atom a nm² of its foreign elements on the face, through all the doses (in unlimited growth, the precursor's) of the last cycle, or of most of the last ones where they swing. One usually is after some dose, so a real film may be impure. Growth doesn't count as self-limited where a longer dose of the precursor, or of a co-reactant with Al or Zn, was found to raise the deposit steeply, to several layers. All four functionals put every checked deposition from a halide, a carbonyl or RuO4 too far uphill, by about half of its enthalpy's mean size, so a lack of growth, or etching, may be false even where they agree. This model missed our pass mark against published processes (70% of each outcome right, and temperatures within 50 K, better than guessing their median and 75% in order). So did an earlier version, whose cases guided its changes. It ran at its own doses, on flat faces, and is fitted to no case, but wasn't built blind to any. Growth counted, self-limited or not, at any temperature that the paper tried, unless one foreign solid stayed favoured. The figures are rev-vdW-DF2's. Its new cases are too few for a pass. Of 6 processes that grew the metal, it grew it in 3, but all of those are just old cases with one more dose. In 6 that grew an oxide or a nitride, it grew no metal, but nothing else either. For 7 precursors, its temperatures of decomposition were a mean 219 K from the published ones (42% of the absolute temperature; +162 K with its sign), or 120 K (23%; +40 K) if their carbon can become graphite, against 85 K for guessing their median. Many of the published ones are only upper bounds, and one is disputed. On the old cases, which are no test of the changes, it grew the metal in 19 of the 24 that did (RPBE in 4, and rev-vdW-DF2 in 2 if every adsorbate crowds every other), and wrongly in 3 of the 11 that didn't. It was off by 78 K (16%; +58 K) in 18 lowest reported temperatures of growth, against 47 K for guessing, and by 267 K (50%; +255 K) in 8 of decomposition, or 126 K (24%; +37 K) with graphite, against 86 K. Temperatures outside 50 to 650 °C count as those ends, and without graphite 9 of the 15 precursors didn't decompose below 650 °C. Most of the processes that grew the metal burn the ligands of Ru, Rh or Ir, and none confirms the model's growth from a chloride, or of a silicide or an aluminide. The model also missed our pass mark on published processes for Co, Cu, Ni, Pt, W and four nitrides, with no silicide or aluminide among them. They were listed beforehand, but the model was then changed after runs on closely related cycles, and a few weren't calculated. In rev-vdW-DF2 it grew the metal in 13 of 15 that did (7 if every adsorbate crowds every other, and 4 in RPBE), though two of those were only a Cu precursor's own decomposition. The count stayed at 13 until more of nitrogen's steps were added, which made it 14, but that came after these results had been seen, so the gain is no test. It grew the metal in just 2 of 12 more that had been set aside as poorer tests. It grew a conducting nitride in 2 of 10 that did, and only from 450 °C. Of 28 that gave an oxide, another nitride or nothing, it wrongly grew the conductor in 11 (4 with that crowding), and nothing in 14. With O₂ or O₃ as the only co-reactant, all 12 processes of Co, Cu, Ni and W really gave oxides, but it gave the metal in 7. It was off by a mean 122 K (23% of the absolute temperature; +89 K with its sign) in 11 lowest reported temperatures of growth, most of all on the nitrides, against 79 K for guessing their median. In 11 temperatures of decomposition, many only bounds and none on Cu or Ni, it was off by 264 K (51%; +264 K), or 135 K (26%; +84 K) with graphite, against 66 K. Those figures count as 650 °C the 2 that didn't grow below that, and the 7 that didn't decompose (1 with graphite)."], "members": [{"member": "CoSi(100)", "note": "None up to 923 K in RPBE. Perhaps lower in rev-vdW-DF2, r²SCAN+rVV10 and optB88-vdW. The precursor's carbon has no sink in the model's main runs, so any that stays shuts the face, and limits the growth by assumption. A lack of deposition by the precursor alone, or a window's upper end, is therefore no sign that it's stable. In the other limit, if its carbon can also become graphite with no barrier, which may be too easy, the precursor alone first goes on depositing at 325 °C in rev-vdW-DF2. Only bare C atoms and chains become graphite, so any other fragments can jam the face, and delay that by over 100 K.", "rev-vdW-DF2": 323.0, "r²SCAN+rVV10": 323.0, "optB88-vdW": 323.0}, {"member": "CoSi₂(110)", "note": "None up to 923 K in RPBE. Perhaps lower in rev-vdW-DF2, r²SCAN+rVV10 and optB88-vdW. The precursor's carbon has no sink in the model's main runs, so any that stays shuts the face, and limits the growth by assumption. A lack of deposition by the precursor alone, or a window's upper end, is therefore no sign that it's stable. In the other limit, if its carbon can also become graphite with no barrier, which may be too easy, the precursor alone still stops up to 650 °C in rev-vdW-DF2. Other residues, or fragments that don't reach bare C, can still shut the face, so that is no sign of stability either. Near or below the simulated amounts of O*, DFT's layers rebuild the face or react, so their saturation is unsure, and a real face may go on reacting.", "rev-vdW-DF2": 323.0, "r²SCAN+rVV10": 323.0, "optB88-vdW": 323.0}, {"member": "CoSi₂(111)", "note": "None up to 923 K in RPBE. Perhaps lower in rev-vdW-DF2, r²SCAN+rVV10 and optB88-vdW. Any metal from the precursor by itself grows at this compound face's rates, though it would soon cover the face, so such growth may be false. The precursor's carbon has no sink in the model's main runs, so any that stays shuts the face, and limits the growth by assumption. A lack of deposition by the precursor alone, or a window's upper end, is therefore no sign that it's stable. In the other limit, if its carbon can also become graphite with no barrier, which may be too easy, the precursor alone still stops up to 650 °C in rev-vdW-DF2. Other residues, or fragments that don't reach bare C, can still shut the face, so that is no sign of stability either.", "rev-vdW-DF2": 323.0, "r²SCAN+rVV10": 323.0, "optB88-vdW": 323.0}], "agreement": {"margin": 25.0, "all methods": {"on_each_member's_sign": {"agree": 3, "disagree": 0}, "on_each_pair's_order": {"agree": 0, "disagree": 0, "too_close_to_tell": 3}}, "r²SCAN+rVV10 against rev-vdW-DF2": {"on_each_member's_sign": {"agree": 3, "disagree": 0}, "on_each_pair's_order": {"agree": 0, "disagree": 0, "too_close_to_tell": 3}, "mean_difference": 0.0, "mean_absolute_difference_as_percent_of_the_mean_size": 0.0, "mean_absolute_difference_in_changes_between_members_as_percent_of_their_mean_size": null}, "optB88-vdW against rev-vdW-DF2": {"on_each_member's_sign": {"agree": 3, "disagree": 0}, "on_each_pair's_order": {"agree": 0, "disagree": 0, "too_close_to_tell": 3}, "mean_difference": 0.0, "mean_absolute_difference_as_percent_of_the_mean_size": 0.0, "mean_absolute_difference_in_changes_between_members_as_percent_of_their_mean_size": null}}}, {"quantity": "the width of the film's window of self-limited growth up to 400 °C, in K (25 for each temperature in it)", "methods_and_checks": ["Our own mean-field simulations of thermal ALD on one face of the film, every 25 °C from 50 to 650 °C, with rate constants from plane-wave DFT: rev-vdW-DF2's structures and vibrations, and each functional's single points. Doses are 10 Pa of the precursor for 2 s and 100 Pa of each co-reactant for 10 s. optB88-vdW is close kin to rev-vdW-DF2, and RPBE has no dispersion, which can give a molecule a false barrier to landing. The model has only the film's own surface and buries free carbon only where a quantity says so, so it can miss the decomposition that ends a real window. It assumes that by-products never return, so that an uphill cycle can run, that a dose of Si or B limits itself, and that just one layer of a compound film can react in a cycle, and mixes freely. It also assumes that H and a co-reactant's own species don't crowd the precursor's, though in DFT's layers they do. Many windows rest on that, so a note gives rev-vdW-DF2's value with shared crowding where it differs. Each cycle has its own list of steps, whose choice can change a carbon-bearing precursor's growth hundreds of times, and decide whether there is any. A full layer can jam, since a step's products need their whole size in it, which can give a false lack of growth. Growth can be very sensitive to those sizes: making one residue 7% smaller cut one cycle's a hundredfold, and giving fragments that differ only in H their own sizes, in place of one, moved some onsets by over 200 K, in several functionals alike. Growth counts as the film's where it's near its composition, the precursor doesn't go on depositing with its residues, and no one foreign solid stays favoured, with over one atom a nm² of its foreign elements on the face, through all the doses (in unlimited growth, the precursor's) of the last cycle, or of most of the last ones where they swing. One usually is after some dose, so a real film may be impure. Growth doesn't count as self-limited where a longer dose of the precursor, or of a co-reactant with Al or Zn, was found to raise the deposit steeply, to several layers. All four functionals put every checked deposition from a halide, a carbonyl or RuO4 too far uphill, by about half of its enthalpy's mean size, so a lack of growth, or etching, may be false even where they agree. This model missed our pass mark against published processes (70% of each outcome right, and temperatures within 50 K, better than guessing their median and 75% in order). So did an earlier version, whose cases guided its changes. It ran at its own doses, on flat faces, and is fitted to no case, but wasn't built blind to any. Growth counted, self-limited or not, at any temperature that the paper tried, unless one foreign solid stayed favoured. The figures are rev-vdW-DF2's. Its new cases are too few for a pass. Of 6 processes that grew the metal, it grew it in 3, but all of those are just old cases with one more dose. In 6 that grew an oxide or a nitride, it grew no metal, but nothing else either. For 7 precursors, its temperatures of decomposition were a mean 219 K from the published ones (42% of the absolute temperature; +162 K with its sign), or 120 K (23%; +40 K) if their carbon can become graphite, against 85 K for guessing their median. Many of the published ones are only upper bounds, and one is disputed. On the old cases, which are no test of the changes, it grew the metal in 19 of the 24 that did (RPBE in 4, and rev-vdW-DF2 in 2 if every adsorbate crowds every other), and wrongly in 3 of the 11 that didn't. It was off by 78 K (16%; +58 K) in 18 lowest reported temperatures of growth, against 47 K for guessing, and by 267 K (50%; +255 K) in 8 of decomposition, or 126 K (24%; +37 K) with graphite, against 86 K. Temperatures outside 50 to 650 °C count as those ends, and without graphite 9 of the 15 precursors didn't decompose below 650 °C. Most of the processes that grew the metal burn the ligands of Ru, Rh or Ir, and none confirms the model's growth from a chloride, or of a silicide or an aluminide. The model also missed our pass mark on published processes for Co, Cu, Ni, Pt, W and four nitrides, with no silicide or aluminide among them. They were listed beforehand, but the model was then changed after runs on closely related cycles, and a few weren't calculated. In rev-vdW-DF2 it grew the metal in 13 of 15 that did (7 if every adsorbate crowds every other, and 4 in RPBE), though two of those were only a Cu precursor's own decomposition. The count stayed at 13 until more of nitrogen's steps were added, which made it 14, but that came after these results had been seen, so the gain is no test. It grew the metal in just 2 of 12 more that had been set aside as poorer tests. It grew a conducting nitride in 2 of 10 that did, and only from 450 °C. Of 28 that gave an oxide, another nitride or nothing, it wrongly grew the conductor in 11 (4 with that crowding), and nothing in 14. With O₂ or O₃ as the only co-reactant, all 12 processes of Co, Cu, Ni and W really gave oxides, but it gave the metal in 7. It was off by a mean 122 K (23% of the absolute temperature; +89 K with its sign) in 11 lowest reported temperatures of growth, most of all on the nitrides, against 79 K for guessing their median. In 11 temperatures of decomposition, many only bounds and none on Cu or Ni, it was off by 264 K (51%; +264 K), or 135 K (26%; +84 K) with graphite, against 66 K. Those figures count as 650 °C the 2 that didn't grow below that, and the 7 that didn't decompose (1 with graphite)."], "members": [{"member": "CoSi(100)", "note": "The precursor's carbon has no sink in the model's main runs, so any that stays shuts the face, and limits the growth by assumption. A lack of deposition by the precursor alone, or a window's upper end, is therefore no sign that it's stable. In the other limit, if its carbon can also become graphite with no barrier, which may be too easy, the precursor alone first goes on depositing at 325 °C in rev-vdW-DF2. Only bare C atoms and chains become graphite, so any other fragments can jam the face, and delay that by over 100 K.", "rev-vdW-DF2": 0.0, "r²SCAN+rVV10": 0.0, "optB88-vdW": 0.0, "RPBE": 0.0}, {"member": "CoSi₂(110)", "note": "The precursor's carbon has no sink in the model's main runs, so any that stays shuts the face, and limits the growth by assumption. A lack of deposition by the precursor alone, or a window's upper end, is therefore no sign that it's stable. In the other limit, if its carbon can also become graphite with no barrier, which may be too easy, the precursor alone still stops up to 650 °C in rev-vdW-DF2. Other residues, or fragments that don't reach bare C, can still shut the face, so that is no sign of stability either. Near or below the simulated amounts of O*, DFT's layers rebuild the face or react, so their saturation is unsure, and a real face may go on reacting.", "rev-vdW-DF2": 0.0, "r²SCAN+rVV10": 0.0, "optB88-vdW": 0.0, "RPBE": 0.0}, {"member": "CoSi₂(111)", "note": "Any metal from the precursor by itself grows at this compound face's rates, though it would soon cover the face, so such growth may be false. The precursor's carbon has no sink in the model's main runs, so any that stays shuts the face, and limits the growth by assumption. A lack of deposition by the precursor alone, or a window's upper end, is therefore no sign that it's stable. In the other limit, if its carbon can also become graphite with no barrier, which may be too easy, the precursor alone still stops up to 650 °C in rev-vdW-DF2. Other residues, or fragments that don't reach bare C, can still shut the face, so that is no sign of stability either.", "rev-vdW-DF2": 0.0, "r²SCAN+rVV10": 0.0, "optB88-vdW": 0.0, "RPBE": 0.0}], "agreement": {"margin": 25.0, "all methods but RPBE": {"on_each_member's_sign": {"agree": 0, "disagree": 0, "too_close_to_tell": 3}, "on_each_pair's_order": {"agree": 0, "disagree": 0, "too_close_to_tell": 3}}, "all methods": {"on_each_member's_sign": {"agree": 0, "disagree": 0, "too_close_to_tell": 3}, "on_each_pair's_order": {"agree": 0, "disagree": 0, "too_close_to_tell": 3}}, "r²SCAN+rVV10 against rev-vdW-DF2": {"on_each_member's_sign": {"agree": 0, "disagree": 0, "too_close_to_tell": 3}, "on_each_pair's_order": {"agree": 0, "disagree": 0, "too_close_to_tell": 3}, "mean_difference": 0.0, "mean_absolute_difference_as_percent_of_the_mean_size": null, "mean_absolute_difference_in_changes_between_members_as_percent_of_their_mean_size": null}, "optB88-vdW against rev-vdW-DF2": {"on_each_member's_sign": {"agree": 0, "disagree": 0, "too_close_to_tell": 3}, "on_each_pair's_order": {"agree": 0, "disagree": 0, "too_close_to_tell": 3}, "mean_difference": 0.0, "mean_absolute_difference_as_percent_of_the_mean_size": null, "mean_absolute_difference_in_changes_between_members_as_percent_of_their_mean_size": null}, "RPBE against rev-vdW-DF2": {"on_each_member's_sign": {"agree": 0, "disagree": 0, "too_close_to_tell": 3}, "on_each_pair's_order": {"agree": 0, "disagree": 0, "too_close_to_tell": 3}, "mean_difference": 0.0, "mean_absolute_difference_as_percent_of_the_mean_size": null, "mean_absolute_difference_in_changes_between_members_as_percent_of_their_mean_size": null}}}]}